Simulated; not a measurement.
{"formula": "Sc4As3Te", "space_group": "P6_3/mmc", "property": "plasma frequency and Fermi velocity", "method": {"name": "r²SCAN", "program": "The DFT code and BoltzTraP2 26.3.1", "known_error": "In our tests on 28 metals, its plasma frequencies missed the measured ones by 13% in the median and were mostly too high, most of all in the magnets Fe and FeSn, at 1.7 and 2.6 times the measured."}, "notes": ["BoltzTraP2 interpolated the bands from 800 irreducible k-points. The sums over the Fermi surface are at 300 K, without spin–orbit coupling. The plasma frequency is Drude's, unscreened. All electrons are taken to have one mean free path λ, which isn't calculated. Correlations that make electrons heavier are left out."], "caution": "The crystal's structure or ground state is in some doubt; see the notes after the results.", "structure": {"cell": {"a": 3.939, "c": 25.781}, "sites": [["Sc", "4e", 0, 0, 0.1751], ["Sc", "4f", "1/3", "2/3", 0.0585], ["As", "2a", 0, 0, 0], ["As", "4f", "1/3", "2/3", 0.6206], ["Te", "2c", "1/3", "2/3", 0.25]], "relaxed_in": "r²SCAN", "starting_structure": "a guess, made by putting other elements into another crystal's structure, and relaxing or resizing it with learned potentials"}, "values": {"plasma_frequency_eV": 2.58, "rms_fermi_velocity_1e5_m_per_s": 4.86, "resistivity_times_mean_free_path_1e-16_ohm_m2": 36.7, "lowest_plasma_frequency_eV": 0.58, "highest_plasma_frequency_eV": 3.13, "resistivity_times_mean_free_path_along_best_axis_1e-16_ohm_m2": 25.2, "resistivity_times_mean_free_path_along_worst_axis_1e-16_ohm_m2": 450}, "ground_state": {"method": "r²SCAN", "program": "dft", "energy_above_hull_meV_per_atom": 1, "magnetic_order": "none"}, "notes_on_the_results": {"notes": ["The plasma frequency is 3.13 eV in the ab plane and 0.58 along c, with a root mean square of 2.58. On their own k-mesh, these sums have 0.23 states per eV and atom at the Fermi level.", "The resistivity times λ is 25.2 × 10⁻¹⁶ Ω m² in the ab plane and 450 along c, with a harmonic mean of 36.7.", "The remaining notes are on the crystal's structure and ground state.", "Learned potentials relaxed some other structures of this formula and put them higher, and DFT didn't calculate them, so one may still be lower."]}, "run_times": {"this_property": ["r²SCAN single point with band energies, 9 runs (16 atoms, 200 k-points): from 17 s (bands at 66 k-points) to 64 s (bands at 800 k-points) on 16 vCPUs (AMD EPYC), summing to 5.7 min.", "BoltzTraP2, band interpolation and Boltzmann transport, 5 runs (16 atoms, 6 bands): from 3 s (66 irreducible k-points) to 8 s (800 irreducible k-points) on 4 vCPUs (Intel Xeon), summing to 27 s.", "Together these used 92 vCPU-minutes."]}}